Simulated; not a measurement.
{"subject": "Diffusion of Sb in place of Si, with one Si vacancy, along the (112)[1-10] symmetric tilt boundary of MoSi2 (C11b)", "series": ["Vacancies, alone or with a guest, diffusing along the (112)[1-10] symmetric tilt boundary of MoSi2 (C11b), in which the moving element changes", "Diffusion of Sb in place of Si, with one Si vacancy, along grain boundaries of MoSi2 (C11b), in which the boundary changes"], "method": "Plane-wave PAW r²SCAN, at a cutoff of 450 eV, with no spin–orbit coupling, zero-point energy, tunnelling or entropy. The periodic cell has 168 sites and one defect, 9.1 Å from its images. Its size is fixed, as are the atoms at its second boundary, 14.1 Å away. The perfect crystal's cell has 81 sites, and meshes that are about as dense. A learned potential proposed the defect's forms and the hops between them, some of several atoms at once, within about 4.5 Å of the boundary. An optimiser of ours then relaxed on r²SCAN's forces the forms that might be lowest, and the forms and saddles of the lowest routes, aiming at 0.03 eV/Å, on 5 k-points and with a Gaussian smearing of 0.25 eV. Those runs had no spin. It passed by those of the host's hops that the potential, corrected by the case's DFT results, put about 0.3 eV or more under their route's top. For some lesser hop it found only a path that stays under the route's top, and no saddle. Hops in which atoms pass from site to site in a ring round the cell, or that take an antisite about half its width from the rest of the defect, were left out. Each relaxed hop was traced from end to end, in steps that move no atom by more than about 1 Å, so a short one may have no points but its ends and its top. No frequencies were calculated. Each energy is a single point on 24 k-points, with a search for lower electronic states, extrapolated from a smearing of 0.15 eV. There the program solves a few k-points and interpolates to the rest, and the search's trials take a coarser mesh. The other methods are such single points on r²SCAN's deciding structures, on 24 k-points, scaled to their own volume of MoSi2: PBEsol (300 eV, lengths × 0.9978) and RPBE (300 eV, lengths × 1.0101). Lengths, charges and moments are r²SCAN's. A route is a chain of hops that carries Sb on without end, at least partly along the named direction, and its migration barrier is its highest point over that defect's lowest form. A guest and its vacancy or extra atom travel together, within about half the cell's width, so routes on which they part are left out. Of the host's atoms only Si was sent from site to site, so forms and routes with antisites weren't sought, though any that turned up count. They could raise or lower the barrier. Each migration barrier counts from the lowest state in its own cell, so where the boundary binds the mover it can have a higher one than the crystal and still carry more.", "known_errors": "In random cases without a gap, a second search, twice as hard and on another potential, changed the easiest direction's value by 0.03 eV on average (2% of the mean value), and by over 0.1 eV in 4 of 32, and the other direction's by 0.02 eV on average (1% of the mean value), and by over 0.1 eV in 3 of 32. In tests, mostly of metals' grain boundaries, a new search in a cell of about twice the area changed the easiest direction's value by 0.15 eV on average (8% of the mean value), and by over 0.1 eV in 7 of 12, and the other direction's by 0.13 eV on average (6% of the mean value), and by over 0.1 eV in 3 of 11. One ordered boundary or interface at 0 K isn't a real one, which is more disordered and has many routes. In MoSi2 and WSi2 a defect's energy can converge slowly with the cell's size. So a weak binding's sign may differ at a lower coverage. For Si sites at this twin the two cells' errors mostly cancel, so the perfect crystal's usual cell is kept. ", "lab_check": "Too few measurements could be compared to pass or fail our migration barriers in conducting compounds. The mean error of r²SCAN was 1.56 eV for 3 loosely measured activation energies of guests in films of TiN (205% of their size, with all of ours too high). Such measurements disagree widely, and a film may have open gaps between its grains.", "clean_boundary": {"method": "r²SCAN", "crystal": "C11b", "disorientation_deg": 60.05, "energy_J_m2": 1.623, "excess_volume_A": 0.39, "work_of_separation_J_m2": 3.45, "roomiest_hole_radius_A": 2.3, "roomiest_hole_radius_in_the_bulk_A": 1.73, "repeat_in_coincidence_cells": 1, "found_by": "A search of 1,605 trials on interatomic potentials, ranked by the learned PET-MAD, varied the grains' slide, the boundary's number of atoms and its repeat, at the crystal's composition. r²SCAN relaxed the lowest candidates, and this is the lowest of those that ended soundly, or the simplest that ties with it."}, "in_the_perfect_crystal": [{"defect": "Sb in place of Si, with one Si vacancy", "searched": {"PET-MAD": {"starts": 42, "forms": 11, "paths": 18}, "r²SCAN": {"forms": 3, "paths": 2}}, "forms": [{"form": "A", "Sb": {"neighbours_A": {"Mo": [2.64, 2.64, 2.64, 2.64, 2.77], "Si": [2.78, 2.78, 2.78, 2.78, 3.22, 3.22, 3.22, 3.22]}, "next_atom_beyond_those_A": 3.99, "Voronoi_volume_A3": 16.2, "from_the_nearest_Si_site_A": 0.15, "Bader_charge_e": -0.09}, "emptiest_Si_site_before_it_was_emptied": {"neighbours_A": {"Si": [2.58, 2.63, 2.63, 2.63, 2.63, 3.2, 3.2, 3.2, 3.2], "Mo": [2.6, 2.6, 2.6, 2.6, 2.62]}, "next_atom_beyond_those_A": 4.11, "Voronoi_volume_A3": 13.4}, "nearest_atom_to_that_site_now_A": 2.42, "Sb_to_that_A": 2.42, "over_the_lowest_form_eV": {"r²SCAN": 0.0}}, {"form": "B", "Sb": {"neighbours_A": {"Mo": [2.6, 2.62, 2.72, 2.72, 2.86], "Si": [2.67, 2.67, 2.76, 2.82, 3.02, 3.02, 3.36, 3.36]}, "next_atom_beyond_those_A": 4.0, "Voronoi_volume_A3": 16.2, "from_the_nearest_Si_site_A": 0.24, "Bader_charge_e": -0.0}, "emptiest_Si_site_before_it_was_emptied": {"neighbours_A": {"Si": [2.58, 2.63, 2.63, 2.63, 2.63, 3.2, 3.2, 3.2, 3.2], "Mo": [2.6, 2.6, 2.6, 2.6, 2.62]}, "next_atom_beyond_those_A": 4.11, "Voronoi_volume_A3": 13.4}, "nearest_atom_to_that_site_now_A": 2.38, "Sb_to_that_A": 2.38, "over_the_lowest_form_eV": {"r²SCAN": 0.11}}, {"form": "C", "Sb": {"neighbours_A": {"Mo": [2.65, 2.66, 2.66, 2.7, 2.7], "Si": [2.68, 2.68, 2.7, 2.74, 2.74, 3.22, 3.22, 3.33]}, "next_atom_beyond_those_A": 4.02, "Voronoi_volume_A3": 14.7, "from_the_nearest_Si_site_A": 0.07, "Bader_charge_e": -0.09}, "emptiest_Si_site_before_it_was_emptied": {"neighbours_A": {"Si": [2.58, 2.63, 2.63, 2.63, 2.63, 3.2, 3.2, 3.2, 3.2], "Mo": [2.6, 2.6, 2.6, 2.6, 2.62]}, "next_atom_beyond_those_A": 4.11, "Voronoi_volume_A3": 13.4}, "nearest_atom_to_that_site_now_A": 2.47, "Sb_to_that_A": 3.14, "over_the_lowest_form_eV": {"r²SCAN": 0.6}}], "main_hops": [{"hop": 1, "between_forms": ["B", "B"], "atoms_that_move_A": [["Sb", 2.14]], "Sb_at_the_top": {"neighbours_A": {"Mo": [2.47, 2.47], "Si": [2.72, 2.72, 2.72, 2.72]}, "next_atom_beyond_those_A": 3.22, "Voronoi_volume_A3": 17.8, "Bader_charge_e": 0.09}, "top_over_its_two_ends_eV": {"r²SCAN": [0.73, 0.73]}, "top_over_the_lowest_form_eV": {"r²SCAN": 0.84}}, {"hop": 2, "between_forms": ["B", "C"], "atoms_that_move_A": [["Si", 2.46]], "Si_at_the_top": {"neighbours_A": {"Si": [2.35, 2.46], "Mo": [2.38, 2.46, 2.67], "Sb": [2.8]}, "next_atom_beyond_those_A": 3.03, "Voronoi_volume_A3": 16.4, "Bader_charge_e": -0.01}, "top_over_its_two_ends_eV": {"r²SCAN": [0.85, 0.37]}, "top_over_the_lowest_form_eV": {"r²SCAN": 0.97}}], "lowest_route_in_any_direction": {"hops_in_a_repeat": 10, "repeat_A": 4.53, "highest_hop": 2, "migration_barrier_eV": {"r²SCAN": 0.97, "PBEsol": 0.97, "RPBE": 0.89}}}], "at_the_boundary": [{"defect": "Sb in place of Si, with one Si vacancy", "searched": {"PET-MAD": {"starts": 96, "forms": 78, "paths": 157}, "r²SCAN": {"forms": 25, "paths": 17, "further_tops_looked_at": 11}}, "forms": [{"form": "A", "Sb": {"height_A": 0.0, "neighbours_A": {"Mo": [2.77, 2.77, 3.02, 3.02, 3.19, 3.19], "Si": [2.9, 2.91, 2.91, 2.91, 3.34, 3.34]}, "next_atom_beyond_those_A": 3.64, "Voronoi_volume_A3": 19.5, "from_the_nearest_Si_site_A": 1.14, "Bader_charge_e": -0.13}, "emptiest_Si_site_before_it_was_emptied": {"height_A": 1.13, "neighbours_A": {"Si": [2.26, 2.43, 2.61, 2.61, 2.98, 2.98], "Mo": [2.44, 2.56, 2.73, 2.73]}, "next_atom_beyond_those_A": 3.59, "Voronoi_volume_A3": 13.9}, "nearest_atom_to_that_site_now_A": 1.37, "Sb_to_that_A": 4.55, "host_atoms_well_off_their_sites": 2, "over_the_lowest_form_eV": {"r²SCAN": 0.0}}, {"form": "B", "Sb": {"height_A": 1.27, "neighbours_A": {"Si": [2.7, 2.74, 2.82, 3.19, 3.19, 3.2, 3.33, 3.37], "Mo": [2.7, 2.71, 2.73, 2.82, 2.84]}, "next_atom_beyond_those_A": 4.04, "Voronoi_volume_A3": 17.4, "from_the_nearest_Si_site_A": 0.2, "Bader_charge_e": -0.1}, "emptiest_Si_site_before_it_was_emptied": {"height_A": 1.13, "neighbours_A": {"Si": [2.26, 2.43, 2.61, 2.61, 2.98, 2.98], "Mo": [2.44, 2.56, 2.73, 2.73]}, "next_atom_beyond_those_A": 3.59, "Voronoi_volume_A3": 13.9}, "nearest_atom_to_that_site_now_A": 1.86, "Sb_to_that_A": 2.45, "host_atoms_well_off_their_sites": 2, "over_the_lowest_form_eV": {"r²SCAN": 1.53}}, {"form": "C", "Sb": {"height_A": 1.04, "neighbours_A": {"Si": [2.39, 2.59, 2.74, 2.74, 3.06, 3.06], "Mo": [2.59, 2.62, 2.7, 2.7]}, "next_atom_beyond_those_A": 3.56, "Voronoi_volume_A3": 15.7, "from_the_nearest_Si_site_A": 0.1, "Bader_charge_e": -0.26}, "emptiest_Si_site_before_it_was_emptied": {"height_A": 1.13, "neighbours_A": {"Si": [2.26, 2.43, 2.61, 2.61, 2.98, 2.98], "Mo": [2.44, 2.56, 2.73, 2.73]}, "next_atom_beyond_those_A": 3.59, "Voronoi_volume_A3": 13.9}, "nearest_atom_to_that_site_now_A": 1.66, "Sb_to_that_A": 5.02, "over_the_lowest_form_eV": {"r²SCAN": 2.72}}, {"form": "D", "Sb": {"height_A": 1.1, "neighbours_A": {"Si": [2.46, 2.57, 2.84, 2.94], "Mo": [2.57, 2.62, 2.7, 3.02]}, "next_atom_beyond_those_A": 3.29, "Voronoi_volume_A3": 17.9, "from_the_nearest_Si_site_A": 0.46, "Bader_charge_e": -0.16}, "emptiest_Si_site_before_it_was_emptied": {"height_A": 1.34, "neighbours_A": {"Si": [2.59, 2.61, 2.61, 2.69, 2.73], "Mo": [2.59, 2.64, 2.64, 2.66, 2.75]}, "next_atom_beyond_those_A": 3.39, "Voronoi_volume_A3": 14.5}, "nearest_atom_to_that_site_now_A": 1.95, "Sb_to_that_A": 2.16, "host_atoms_well_off_their_sites": 2, "over_the_lowest_form_eV": {"r²SCAN": 2.91}}, {"form": "E", "Sb": {"height_A": 1.76, "neighbours_A": {"Si": [2.51, 2.98, 3.05], "Mo": [2.59, 2.68, 2.73, 2.96]}, "next_atom_beyond_those_A": 3.3, "Voronoi_volume_A3": 19.9, "from_the_nearest_Si_site_A": 1.32, "Bader_charge_e": -0.2}, "emptiest_Si_site_before_it_was_emptied": {"height_A": 2.75, "neighbours_A": {"Si": [2.59, 2.65, 2.65, 2.67, 2.73, 2.98, 2.98, 3.23, 3.23], "Mo": [2.59, 2.59, 2.63, 2.63, 2.75]}, "next_atom_beyond_those_A": 4.11, "Voronoi_volume_A3": 13.7}, "nearest_atom_to_that_site_now_A": 1.81, "Sb_to_that_A": 1.81, "host_atoms_well_off_their_sites": 1, "over_the_lowest_form_eV": {"r²SCAN": 3.47}}, {"form": "F", "Sb": {"height_A": 1.13, "neighbours_A": {"Si": [2.47, 2.54, 2.84, 2.9], "Mo": [2.6, 2.64, 2.66, 2.93]}, "next_atom_beyond_those_A": 3.24, "Voronoi_volume_A3": 17.3, "from_the_nearest_Si_site_A": 0.35, "Bader_charge_e": -0.19}, "emptiest_Si_site_before_it_was_emptied": {"height_A": 1.34, "neighbours_A": {"Si": [2.59, 2.61, 2.61, 2.69, 2.73], "Mo": [2.59, 2.64, 2.64, 2.66, 2.75]}, "next_atom_beyond_those_A": 3.39, "Voronoi_volume_A3": 14.5}, "nearest_atom_to_that_site_now_A": 1.62, "Sb_to_that_A": 2.27, "host_atoms_well_off_their_sites": 3, "over_the_lowest_form_eV": {"r²SCAN": 3.6}}], "main_hops": [{"hop": 1, "between_forms": ["D", "B"], "atoms_that_move_A": [["Sb", 1.99], ["Si", 1.33]], "Sb_at_the_top": {"height_A": 1.1, "neighbours_A": {"Si": [2.46, 2.57, 2.84, 2.94], "Mo": [2.57, 2.62, 2.7, 3.02]}, "next_atom_beyond_those_A": 3.29, "Voronoi_volume_A3": 17.9, "Bader_charge_e": -0.16}, "top": "Its higher end, as no barrier was found between the two.", "top_over_its_two_ends_eV": {"r²SCAN": [0.0, 1.38]}, "top_over_the_lowest_form_eV": {"r²SCAN": 2.91}}, {"hop": 2, "between_forms": ["D", "C"], "atoms_that_move_A": [["Si", 1.79], ["Si", 0.94]], "Si_at_the_top": {"height_A": 0.41, "neighbours_A": {"Si": [2.33, 2.33], "Mo": [2.46, 2.56, 2.66]}, "next_atom_beyond_those_A": 3.01, "Voronoi_volume_A3": 16.9, "Bader_charge_e": -0.17}, "top_over_its_two_ends_eV": {"r²SCAN": [0.07, 0.26]}, "top_over_the_lowest_form_eV": {"r²SCAN": 2.98}}, {"hop": 3, "between_forms": ["one that isn't listed", "one that isn't listed"], "atoms_that_move_A": [["Si", 1.64], ["Si", 1.63]], "Si_at_the_top": {"height_A": 0.54, "neighbours_A": {"Si": [2.17, 2.26], "Mo": [2.35]}, "next_atom_beyond_those_A": 2.62, "Voronoi_volume_A3": 15.1, "Bader_charge_e": -0.46}, "top_over_the_lowest_form_eV": {"r²SCAN": 3.77}}, {"hop": 4, "between_forms": ["E", "F"], "atoms_that_move_A": [["Si", 1.7], ["Sb", 1.36], ["Si", 1.33], ["Si", 0.86]], "Sb_at_the_top": {"height_A": 1.5, "neighbours_A": {"Si": [2.48, 2.54, 2.7], "Mo": [2.56, 2.61, 2.77]}, "next_atom_beyond_those_A": 3.07, "Voronoi_volume_A3": 18.0, "Bader_charge_e": -0.26}, "top_over_its_two_ends_eV": {"r²SCAN": [0.36, 0.23]}, "top_over_the_lowest_form_eV": {"r²SCAN": 3.83}}], "lowest_route_along_[1-10]": {"highest_hop": 2, "migration_barrier_eV": {"r²SCAN": 2.98, "PBEsol": 3.08, "RPBE": 2.84}}, "lowest_route_along_[11-1]": {"hops_in_a_repeat": 13, "repeat_A": {"[1-10]": 0.0, "[11-1]": 4.52}, "highest_hop": 4, "migration_barrier_eV": {"r²SCAN": 3.83, "PBEsol": 4.0, "RPBE": 3.64}}}], "result": {"in the perfect crystal": {"migration_barrier_eV": {"r²SCAN": 0.97, "PBEsol": 0.97, "RPBE": 0.89}}, "along [1-10]": {"migration_barrier_eV": {"r²SCAN": 2.98, "PBEsol": 3.08, "RPBE": 2.84}}, "along [11-1]": {"migration_barrier_eV": {"r²SCAN": 3.83, "PBEsol": 4.0, "RPBE": 3.64}}, "segregation_energy_eV_negative_if_bound": {"r²SCAN": -3.17, "PBEsol": -3.37, "RPBE": -3.06}, "easiest_top_over_the_lowest_state_in_the_perfect_crystal_eV": {"r²SCAN": -0.19, "PBEsol": -0.28, "RPBE": -0.22}, "easiest_direction_less_the_perfect_crystal_eV": {"r²SCAN": 2.01, "PBEsol": 2.11, "RPBE": 1.95}, "agreement": "The methods agree on the sign. In r²SCAN, PBEsol and RPBE the migration barrier is higher along the boundary. They span 0.16 eV, or 8% of the largest.", "with_the_segregation_energy_counted": {"about": "That difference plus the segregation energy is the change in the activation energy of the flux that this defect carries, while it's dilute and in equilibrium with the perfect crystal. A strongly bound one soon fills its sites, and then gains less. Another defect may carry more.", "easiest_direction_less_the_perfect_crystal_eV": {"r²SCAN": -1.16, "PBEsol": -1.26, "RPBE": -1.11}, "agreement": "The methods agree on the sign. In r²SCAN, PBEsol and RPBE that flux has a lower activation energy along the boundary. They span 0.15 eV, or 12% of the largest."}, "log10_rates": {"about": "The common logarithm of (kT/h) exp(−E/kT), per second, with that migration barrier as E. The prefactor is assumed, and entropies and correlation are left out, so it may be off by a few powers of ten. It's for a defect that is already there.", "at_100_C": {"easiest direction": {"r²SCAN": -27.4, "PBEsol": -28.7, "RPBE": -25.5, "spread": 3.2}, "perfect crystal": {"r²SCAN": -0.2, "PBEsol": -0.2, "RPBE": 0.9, "spread": 1.1}}, "at_400_C": {"easiest direction": {"r²SCAN": -9.2, "PBEsol": -9.9, "RPBE": -8.1, "spread": 1.8}, "perfect crystal": {"r²SCAN": 5.9, "PBEsol": 5.9, "RPBE": 6.5, "spread": 0.6}}}}, "structures": {"of": "Sb in place of Si, with one Si vacancy, at the boundary, relaxed in r²SCAN", "cell_A": [[9.056, 0.0, 0.0], [4.528, 9.0347, 0.0], [0.0, 0.0, 28.2001]], "boundary_at_z_A": 14.1, "symbols": "Mo Mo Mo Mo Si Si Si Si Si Si Si Si Si Si Si Si Si Si Si Si Mo Mo Mo Mo Mo Mo Mo Mo Mo Mo Mo Mo Mo Mo Mo Mo Mo Mo Mo Mo Mo Mo Mo Mo Mo Mo Mo Mo Mo Mo Mo Mo Mo Mo Mo Mo Mo Mo Mo Mo Mo Mo Mo Mo Mo Mo Mo Mo Mo Mo Mo Mo Si Si Si Si Si Si Si Si Si Si Si Si Si Si Si Si Si Si Si Si Si Si Si Si Si Si Si Si Si Si Si Si Si Si Si Si Si Si Si Si Si Si Si Si Si Si Si Si Si Si Si Si Si Si Si Si Si Si Si Si Si Si Si Si Si Si Si Si Si Si Si Si Si Si Si Si Si Si Si Si Si Si Si Si Si Si Si Si Si Si Si Si Si Si Sb", "lowest_form_A": [[1.13, 0.52, 0.0], [5.66, 0.52, 0.0], [5.66, 5.03, 0.0], [10.19, 5.03, 0.0], [3.4, 4.01, 1.13], [1.13, 2.73, 1.34], [1.13, 2.73, 26.86], [3.4, 4.01, 27.07], [7.92, 4.01, 1.13], [5.66, 2.73, 1.34], [5.66, 2.73, 26.86], [7.92, 4.01, 27.07], [7.92, 8.53, 1.13], [5.66, 7.25, 1.34], [5.66, 7.25, 26.86], [7.92, 8.53, 27.07], [12.45, 8.53, 1.13], [10.19, 7.25, 1.34], [10.19, 7.25, 26.86], [12.45, 8.53, 27.07], [3.4, 1.69, 2.21], [1.13, 2.82, 4.11], [3.4, 3.95, 6.12], [1.13, 0.56, 8.03], [3.4, 1.69, 10.04], [1.13, 2.8, 11.89], [3.25, 3.89, 14.1], [1.13, 2.8, 16.31], [3.4, 1.69, 18.16], [1.13, 0.56, 20.17], [3.4, 3.95, 22.08], [1.13, 2.82, 24.09], [3.4, 1.69, 25.99], [7.92, 1.69, 2.21], [5.66, 2.82, 4.11], [7.92, 3.95, 6.12], [5.66, 0.56, 8.07], [7.92, 1.69, 10.04], [5.66, 2.8, 12.01], [8.07, 3.89, 14.1], [5.66, 2.8, 16.19], [7.92, 1.69, 18.16], [5.66, 0.56, 20.13], [7.92, 3.95, 22.08], [5.66, 2.82, 24.09], [7.92, 1.69, 25.99], [7.92, 6.21, 2.21], [5.66, 7.34, 4.11], [7.92, 8.47, 6.11], [5.66, 5.07, 8.06], [7.91, 6.2, 10.04], [5.66, 7.38, 11.88], [7.71, 8.42, 14.1], [5.66, 7.38, 16.32], [7.91, 6.2, 18.16], [5.66, 5.07, 20.14], [7.92, 8.47, 22.09], [5.66, 7.34, 24.09], [7.92, 6.21, 25.99], [12.45, 6.21, 2.21], [10.19, 7.34, 4.11], [12.45, 8.47, 6.11], [10.19, 5.08, 8.04], [12.46, 6.2, 10.04], [10.19, 7.29, 11.95], [12.66, 8.42, 14.1], [10.19, 7.29, 16.25], [12.46, 6.2, 18.16], [10.19, 5.08, 20.16], [12.45, 8.47, 22.09], [10.19, 7.34, 24.09], [12.45, 6.21, 25.99], [1.13, 0.56, 2.76], [3.4, 3.96, 3.57], [3.4, 1.7, 4.77], [1.13, 0.55, 5.43], [1.13, 2.83, 6.73], [3.4, 1.68, 7.43], [3.4, 3.96, 8.74], [1.13, 2.82, 9.38], [1.13, 0.55, 10.55], [3.42, 3.95, 11.42], [1.13, 0.51, 12.96], [1.13, 0.51, 15.24], [3.34, 1.72, 15.46], [3.42, 3.94, 16.78], [1.13, 0.55, 17.65], [1.13, 2.82, 18.82], [3.4, 3.96, 19.46], [3.4, 1.68, 20.77], [1.13, 2.83, 21.47], [1.13, 0.55, 22.77], [3.4, 1.7, 23.43], [3.4, 3.96, 24.63], [1.13, 0.56, 25.44], [5.66, 0.56, 2.77], [7.92, 3.96, 3.57], [7.92, 1.7, 4.77], [5.66, 0.55, 5.46], [5.66, 2.83, 6.75], [7.92, 1.68, 7.43], [7.91, 3.96, 8.74], [5.66, 2.81, 9.44], [5.66, 0.58, 10.76], [7.89, 3.95, 11.42], [7.98, 1.72, 12.74], [3.34, 1.72, 12.74], [5.66, 4.25, 14.1], [7.98, 1.72, 15.46], [7.89, 3.94, 16.78], [5.66, 0.58, 17.44], [5.66, 2.81, 18.76], [7.91, 3.96, 19.46], [7.92, 1.68, 20.77], [5.66, 2.83, 21.45], [5.66, 0.55, 22.74], [7.92, 1.7, 23.43], [7.92, 3.96, 24.63], [5.66, 0.56, 25.43], [5.66, 5.08, 2.77], [7.92, 8.47, 3.57], [7.92, 6.22, 4.77], [5.66, 5.07, 5.45], [5.66, 7.34, 6.73], [7.92, 6.2, 7.43], [7.93, 8.48, 8.74], [5.66, 7.3, 9.34], [5.66, 5.06, 10.73], [7.95, 8.47, 11.42], [7.94, 6.21, 12.72], [5.66, 6.59, 14.1], [7.94, 6.21, 15.48], [7.95, 8.47, 16.78], [5.66, 5.06, 17.47], [5.66, 7.3, 18.86], [7.93, 8.48, 19.46], [7.92, 6.2, 20.77], [5.66, 7.34, 21.47], [5.66, 5.07, 22.75], [7.92, 6.22, 23.43], [7.92, 8.47, 24.63], [5.66, 5.08, 25.43], [10.19, 5.08, 2.76], [12.45, 8.47, 3.57], [12.45, 6.22, 4.77], [10.19, 5.07, 5.44], [10.19, 7.35, 6.74], [12.45, 6.2, 7.43], [12.44, 8.48, 8.74], [10.19, 7.35, 9.42], [10.19, 5.09, 10.58], [12.42, 8.47, 11.42], [12.43, 6.21, 12.72], [10.19, 4.98, 12.97], [10.19, 4.98, 15.23], [12.43, 6.21, 15.48], [12.42, 8.47, 16.78], [10.19, 5.09, 17.62], [10.19, 7.35, 18.78], [12.44, 8.48, 19.46], [12.45, 6.2, 20.77], [10.19, 7.35, 21.46], [10.19, 5.07, 22.76], [12.45, 6.22, 23.43], [12.45, 8.47, 24.63], [10.19, 5.08, 25.44], [5.66, 0.61, 14.1]], "top_of_the_easiest_route_A": [[1.13, 0.52, 0.0], [5.66, 0.52, 0.0], [5.66, 5.03, 0.0], [10.19, 5.03, 0.0], [3.4, 4.01, 1.13], [1.13, 2.73, 1.34], [1.13, 2.73, 26.86], [3.4, 4.01, 27.07], [7.92, 4.01, 1.13], [5.66, 2.73, 1.34], [5.66, 2.73, 26.86], [7.92, 4.01, 27.07], [7.92, 8.53, 1.13], [5.66, 7.25, 1.34], [5.66, 7.25, 26.86], [7.92, 8.53, 27.07], [12.45, 8.53, 1.13], [10.19, 7.25, 1.34], [10.19, 7.25, 26.86], [12.45, 8.53, 27.07], [3.4, 1.7, 2.19], [1.13, 2.83, 4.08], [3.39, 3.97, 6.08], [1.12, 0.58, 7.98], [3.38, 1.71, 9.94], [1.05, 2.92, 11.82], [3.44, 3.96, 14.14], [1.12, 2.77, 16.33], [3.4, 1.65, 18.21], [1.14, 0.53, 20.21], [3.4, 3.93, 22.12], [1.13, 2.81, 24.12], [3.4, 1.69, 26.0], [7.92, 1.7, 2.2], [5.66, 2.83, 4.09], [7.92, 3.97, 6.08], [5.66, 0.58, 8.03], [7.92, 1.7, 9.99], [5.69, 2.9, 11.88], [7.91, 3.95, 14.11], [5.65, 2.8, 16.26], [7.92, 1.65, 18.2], [5.66, 0.53, 20.17], [7.92, 3.93, 22.12], [5.66, 2.8, 24.11], [7.92, 1.69, 26.0], [7.92, 6.22, 2.2], [5.66, 7.35, 4.08], [7.92, 8.49, 6.08], [5.66, 5.1, 8.0], [7.92, 6.24, 10.0], [5.66, 7.32, 11.88], [7.93, 8.38, 14.19], [5.68, 7.26, 16.35], [7.93, 6.16, 18.21], [5.66, 5.04, 20.2], [7.93, 8.44, 22.12], [5.66, 7.32, 24.11], [7.92, 6.2, 26.0], [12.45, 6.22, 2.2], [10.18, 7.35, 4.09], [12.45, 8.48, 6.08], [10.18, 5.11, 8.0], [12.46, 6.22, 10.01], [10.21, 7.32, 11.95], [12.64, 8.4, 14.11], [10.2, 7.27, 16.29], [12.46, 6.16, 18.21], [10.19, 5.05, 20.2], [12.45, 8.45, 22.12], [10.19, 7.32, 24.11], [12.45, 6.2, 26.0], [1.13, 0.56, 2.75], [3.39, 3.97, 3.56], [3.39, 1.71, 4.75], [1.13, 0.57, 5.41], [1.13, 2.85, 6.7], [3.39, 1.71, 7.41], [3.39, 3.99, 8.7], [1.12, 2.86, 9.33], [1.13, 0.58, 10.48], [3.36, 3.88, 11.37], [4.54, 1.7, 13.69], [0.99, 0.43, 15.4], [3.28, 1.68, 15.64], [3.39, 3.93, 16.85], [1.14, 0.5, 17.74], [1.13, 2.79, 18.86], [3.4, 3.93, 19.51], [3.4, 1.65, 20.82], [1.13, 2.81, 21.5], [1.13, 0.53, 22.8], [3.4, 1.68, 23.46], [3.4, 3.94, 24.64], [1.13, 0.55, 25.46], [5.66, 0.56, 2.75], [7.92, 3.97, 3.56], [7.92, 1.71, 4.74], [5.66, 0.57, 5.43], [5.66, 2.84, 6.71], [7.92, 1.7, 7.4], [7.91, 3.98, 8.69], [5.65, 2.82, 9.35], [5.63, 0.62, 10.76], [7.92, 3.99, 11.33], [7.83, 1.74, 12.72], [3.47, -0.55, 11.37], [5.8, -0.13, 14.37], [7.82, 1.7, 15.37], [7.91, 3.9, 16.84], [5.68, 0.53, 17.48], [5.67, 2.76, 18.82], [7.92, 3.92, 19.5], [7.92, 1.66, 20.8], [5.66, 2.8, 21.49], [5.66, 0.53, 22.77], [7.92, 1.68, 23.46], [7.92, 3.94, 24.64], [5.66, 0.55, 25.45], [5.66, 5.08, 2.75], [7.92, 8.48, 3.56], [7.92, 6.23, 4.74], [5.66, 5.08, 5.41], [5.66, 7.36, 6.7], [7.92, 6.22, 7.4], [7.93, 8.5, 8.7], [5.66, 7.34, 9.35], [5.64, 5.09, 10.54], [7.94, 6.28, 12.76], [5.68, 5.05, 12.96], [5.68, 4.98, 15.22], [7.92, 6.21, 15.46], [7.96, 8.41, 16.84], [5.66, 5.01, 17.65], [5.67, 7.27, 18.87], [7.94, 8.44, 19.5], [7.93, 6.17, 20.8], [5.66, 7.32, 21.5], [5.66, 5.04, 22.79], [7.93, 6.2, 23.46], [7.93, 8.46, 24.64], [5.66, 5.07, 25.46], [10.19, 5.08, 2.75], [12.45, 8.48, 3.56], [12.45, 6.23, 4.75], [10.18, 5.09, 5.41], [10.18, 7.37, 6.72], [12.44, 6.22, 7.4], [12.44, 8.5, 8.72], [10.19, 7.38, 9.4], [10.19, 5.14, 10.56], [12.44, 8.5, 11.41], [12.49, 6.26, 12.74], [10.22, 5.03, 12.97], [10.19, 4.95, 15.23], [12.5, 6.22, 15.44], [12.44, 8.42, 16.85], [10.19, 5.05, 17.64], [10.19, 7.31, 18.83], [12.45, 8.45, 19.5], [12.45, 6.17, 20.8], [10.19, 7.32, 21.49], [10.19, 5.05, 22.79], [12.45, 6.2, 23.46], [12.45, 8.46, 24.64], [10.19, 5.07, 25.45], [1.45, 0.68, 13.03]]}, "run_times": ["search for forms and paths on the learned potential PET-MAD, 3 runs (167 atoms): 43 to 1,407 s each on 16 vCPUs (AMD EPYC, AMD EPYC 9755).", "r²SCAN relaxations of forms, paths and saddles in the DFT code, 19 runs (167 atoms): 14 to 117 s each on one H100.", "force constants on the learned potential PET-MAD, from which DFT's optimiser starts, 15 runs (167 atoms): 44 to 326 s each on 8 vCPUs (AMD EPYC, AMD EPYC 9755, Intel Xeon).", "search for forms and paths on the learned potential PET-MAD, 20 runs (80 to 167 atoms): 1 to 632 s each on 8 vCPUs (AMD EPYC, AMD EPYC 9755, Intel Xeon).", "r²SCAN single point, with a search for lower electronic states, in the DFT code, 9 runs (167 atoms): 44 to 66 s each on one H100.", "PBEsol stresses of the perfect crystal, for its lattice, in the DFT code (3 atoms): 20 s on 16 vCPUs (AMD EPYC).", "PBEsol single point, with a search for lower electronic states, in the DFT code, 3 runs (167 atoms): 22 to 28 s each on one H100.", "RPBE stresses of the perfect crystal, for its lattice, in the DFT code (3 atoms): 19 s on 16 vCPUs (AMD EPYC).", "RPBE single point, with a search for lower electronic states, in the DFT code, 3 runs (167 atoms): 19 to 24 s each on one H100.", "r²SCAN single point, with a search for lower electronic states, in the DFT code (168 atoms): 41 s on one H200.", "PBEsol single point, with a search for lower electronic states, in the DFT code (168 atoms): 19 s on one H200.", "RPBE single point, with a search for lower electronic states, in the DFT code (168 atoms): 21 s on one H200.", "r²SCAN relaxations of forms, paths and saddles in the DFT code, 4 runs (80 atoms): 147 to 404 s each on 8 vCPUs (AMD EPYC 9755, Intel Xeon Platinum 8488C).", "r²SCAN single point, with a search for lower electronic states, in the DFT code, 6 runs (80 to 81 atoms): 231 to 679 s each on 8 vCPUs (AMD EPYC, AMD EPYC 9755, Intel Xeon).", "PBEsol single point, with a search for lower electronic states, in the DFT code, 3 runs (80 to 81 atoms): 78 to 113 s each on 8 vCPUs (AMD EPYC, AMD EPYC 9755).", "RPBE single point, with a search for lower electronic states, in the DFT code, 3 runs (80 to 81 atoms): 99 to 125 s each on 8 vCPUs (AMD EPYC, AMD EPYC 9755)."]}